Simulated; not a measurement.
{"series": "Zr at the grain boundaries of Al (fcc)", "what_changes": "the boundary", "about": "These values are gathered from the members' own records, and the series may have further members that aren't given here. A pair of members is compared in the methods that have both. The methods disagree on it if two put it in opposite orders, each by more than any stated margin, and it's otherwise too close to tell if one is within that margin. Signs are counted likewise. A percentage is null where the mean size is within the margin. Agreement between methods doesn't show that they're right.", "quantities": [{"quantity": "segregation energy, in eV: the guest's lowest form at the boundary less its lowest in the bulk, so negative where it's bound", "methods_and_checks": ["r²SCAN relaxations, from a learned potential's search, with the other methods as single points on those structures, scaled to their own lattices. They're at 0 K, with one guest in a small periodic cell. In our tests on 14 cases in metals, twice the area moved the lowest segregation energy by 0.04 eV on average (6% of the mean size, and at most 0.20 eV), and the change in the work of separation by 0.05 eV on average (5% of the mean size, and at most 0.39 eV). Harder searches on other potentials found a form over 0.05 eV lower, in the bulk or at the boundary, in none of 40 random cases, and on the faces in 1 of 40. This sort missed its lab check, of segregation energies in metals. Differences between guests' enthalpies in one metal were off by 0.43 eV, or 139% of their measured size. The median of three of our higher-energy boundaries stood for a polycrystal. Ours is the lowest site's energy at 0 K, while a measurement is made hot, and averages over many sites."], "members": [{"member": "Σ3 (111)[1-10] symmetric tilt boundary", "note": "In our tests transition metals in aluminium still felt their images in cells of this size, so the values may be off by about 0.1 eV, which can be all of a weak binding.", "r²SCAN": -0.1, "PBEsol": -0.12, "RPBE": -0.12}, {"member": "Σ11 (113)[1-10] symmetric tilt boundary", "note": "In our tests transition metals in aluminium still felt their images in cells of this size, so the values may be off by about 0.1 eV, which can be all of a weak binding.", "r²SCAN": -0.33, "PBEsol": -0.22, "RPBE": -0.21}, {"member": "Σ3 (112)[1-10] symmetric tilt boundary", "note": "In our tests transition metals in aluminium still felt their images in cells of this size, so the values may be off by about 0.1 eV, which can be all of a weak binding.", "r²SCAN": -0.6, "PBEsol": -0.48, "RPBE": -0.45}, {"member": "Σ5 (310)[001] symmetric tilt boundary", "note": "In our tests transition metals in aluminium still felt their images in cells of this size, so the values may be off by about 0.1 eV, which can be all of a weak binding.", "r²SCAN": -0.72, "PBEsol": -0.37, "RPBE": -0.37}], "agreement": {"margin": 0.05, "all methods": {"on_each_member's_sign": {"agree": 4, "disagree": 0}, "on_each_pair's_order": {"agree": 5, "disagree": 1}}, "PBEsol against r²SCAN": {"on_each_member's_sign": {"agree": 4, "disagree": 0}, "on_each_pair's_order": {"agree": 5, "disagree": 1}, "mean_difference": 0.14, "mean_absolute_difference_as_percent_of_the_mean_size": 34.3, "mean_absolute_difference_in_changes_between_members_as_percent_of_their_mean_size": 52.6}, "RPBE against r²SCAN": {"on_each_member's_sign": {"agree": 4, "disagree": 0}, "on_each_pair's_order": {"agree": 5, "disagree": 1}, "mean_difference": 0.15, "mean_absolute_difference_as_percent_of_the_mean_size": 36.6, "mean_absolute_difference_in_changes_between_members_as_percent_of_their_mean_size": 53.5}}}, {"quantity": "change in the ideal work of separation, in eV for each guest, when the boundary is parted into two free faces, with the guest in its lowest form on or just under either face", "methods_and_checks": ["r²SCAN relaxations, from a learned potential's search, with the other methods as single points on those structures, scaled to their own lattices. They're at 0 K, with one guest in a small periodic cell. In our tests on 14 cases in metals, twice the area moved the lowest segregation energy by 0.04 eV on average (6% of the mean size, and at most 0.20 eV), and the change in the work of separation by 0.05 eV on average (5% of the mean size, and at most 0.39 eV). Harder searches on other potentials found a form over 0.05 eV lower, in the bulk or at the boundary, in none of 40 random cases, and on the faces in 1 of 40. This sort passed its lab check, of the sign of a guest's effect on cohesion in metals. Most of those measurements are loose, and the size of the change is unchecked."], "members": [{"member": "Σ3 (111)[1-10] symmetric tilt boundary", "note": "In our tests transition metals in aluminium still felt their images in cells of this size, so the values may be off by about 0.1 eV, which can be all of a weak binding.", "r²SCAN": 0.11, "PBEsol": 0.2, "RPBE": 0.22}, {"member": "Σ11 (113)[1-10] symmetric tilt boundary", "note": "In our tests transition metals in aluminium still felt their images in cells of this size, so the values may be off by about 0.1 eV, which can be all of a weak binding.", "r²SCAN": 0.33, "PBEsol": 0.44, "RPBE": 0.39}, {"member": "Σ3 (112)[1-10] symmetric tilt boundary", "note": "In our tests transition metals in aluminium still felt their images in cells of this size, so the values may be off by about 0.1 eV, which can be all of a weak binding.", "r²SCAN": 0.69, "PBEsol": 0.76, "RPBE": 0.69}, {"member": "Σ5 (310)[001] symmetric tilt boundary", "note": "In our tests transition metals in aluminium still felt their images in cells of this size, so the values may be off by about 0.1 eV, which can be all of a weak binding.", "r²SCAN": 0.88, "PBEsol": 0.66, "RPBE": 0.65}], "agreement": {"margin": 0.05, "all methods": {"on_each_member's_sign": {"agree": 4, "disagree": 0}, "on_each_pair's_order": {"agree": 5, "disagree": 1}}, "PBEsol against r²SCAN": {"on_each_member's_sign": {"agree": 4, "disagree": 0}, "on_each_pair's_order": {"agree": 5, "disagree": 1}, "mean_difference": 0.0125, "mean_absolute_difference_as_percent_of_the_mean_size": 24.4, "mean_absolute_difference_in_changes_between_members_as_percent_of_their_mean_size": 37.8}, "RPBE against r²SCAN": {"on_each_member's_sign": {"agree": 4, "disagree": 0}, "on_each_pair's_order": {"agree": 5, "disagree": 0, "too_close_to_tell": 1}, "mean_difference": -0.015, "mean_absolute_difference_as_percent_of_the_mean_size": 19.9, "mean_absolute_difference_in_changes_between_members_as_percent_of_their_mean_size": 40.4}}}]}